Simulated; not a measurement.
{"series": "Reactions of Si(CH3)3(OCH3), by its C–H, at models of a dielectric's sites", "what_changes": "the site", "about": "These values are gathered from the members' own records, and the series may have further members that aren't given here. A pair of members is compared in the methods that have both. The methods disagree on it if two put it in opposite orders, each by more than any stated margin, and it's otherwise too close to tell if one is within that margin. Signs are counted likewise. A percentage is null where the mean size is within the margin. Agreement between methods doesn't show that they're right.", "quantities": [{"quantity": "the reaction's enthalpy at 298 K, in kJ/mol", "methods_and_checks": ["Single points in def2-TZVPD in PySCF, on ωB97X-D3(BJ) structures (or in a few cases ωB97X-V's) that the learned potential OrbMol-v2 proposed, with harmonic thermal terms. Each is one reaction of free molecules in the gas, which was listed by rule, and the pair may react faster in another way. Against measurements on small molecules, ωB97M-V missed three of our five marks. Its reaction enthalpies are off by 7 kJ/mol on average (8%) in 27 cases with no transition metal, which passed, and by 20 (24%) in 14 with one, which missed. Its 16 rates of abstraction are off threefold on average, which passed. Its 12 other rates are off twentyfold, and their changes between like cases by 106%, which missed. The worst are its only two of transition metals: Ti(NMe2)4 with NH3 is ten million times too slow, for no known reason, and Fe(CO)4 with H2, which changes spin, 20,000 times too fast. Its 20 activation energies are off by 7 kJ/mol (42%), which missed. In that order CCSD(T), which lacks that Ti case, is off by 6%, 16%, elevenfold, eightfold and 21%. Four more cases have no calculated rate. Nearly all the rates are of silanes and germanes, and none is of Mo, W, Ru, Rh or Ir, nor of an exchange between centres, a silylation, an addition to an oxo or a transfer of O. The second reactant is a small molecule that stands for one site of a surface, and its other groups only cap the bonds that would go on into the solid. It's free in the gas, so it lacks the solid's stiffness, crowding and neighbouring sites, and a cap that bends round and binds can set a value or a trend. Each molecule is taken as a monomer, though some dimerise, as many of Al's do. No site's model was checked against a measurement on a surface. So a small difference between two sites may be chance."], "members": [{"member": "a non-bridging oxygen, which is an Si–O radical (silica, as Si(O)(OSiH3)3): Si(CH3)3(OCH3) + Si(O)(OSiH3)3 → Si(CH2)(CH3)2(OCH3) + Si(OH)(OSiH3)3", "note": "Its own record has doubts.", "ωB97M-V": -83.5, "PW6B95-D3(BJ)": -78.8, "PBE0-D3(BJ)": -83.0, "r²SCAN-D4": -85.4}, {"member": "a non-bridging oxygen, which is an Si–O radical (silica, as Si(O)(OSiH3)3): Si(CH3)3(OCH3) + Si(O)(OSiH3)3 → Si(CH3)3(OCH2) + Si(OH)(OSiH3)3", "ωB97M-V": -109.7, "PW6B95-D3(BJ)": -106.2, "PBE0-D3(BJ)": -109.7, "r²SCAN-D4": -110.8}], "agreement": {"margin": 4.0, "all methods": {"on_each_member's_sign": {"agree": 2, "disagree": 0}, "on_each_pair's_order": {"agree": 1, "disagree": 0}}, "PW6B95-D3(BJ) against ωB97M-V": {"on_each_member's_sign": {"agree": 2, "disagree": 0}, "on_each_pair's_order": {"agree": 1, "disagree": 0}, "mean_difference": 4.1, "mean_absolute_difference_as_percent_of_the_mean_size": 4.2, "mean_absolute_difference_in_changes_between_members_as_percent_of_their_mean_size": 4.6}, "PBE0-D3(BJ) against ωB97M-V": {"on_each_member's_sign": {"agree": 2, "disagree": 0}, "on_each_pair's_order": {"agree": 1, "disagree": 0}, "mean_difference": 0.25, "mean_absolute_difference_as_percent_of_the_mean_size": 0.3, "mean_absolute_difference_in_changes_between_members_as_percent_of_their_mean_size": 1.9}, "r²SCAN-D4 against ωB97M-V": {"on_each_member's_sign": {"agree": 2, "disagree": 0}, "on_each_pair's_order": {"agree": 1, "disagree": 0}, "mean_difference": -1.5, "mean_absolute_difference_as_percent_of_the_mean_size": 1.6, "mean_absolute_difference_in_changes_between_members_as_percent_of_their_mean_size": 3.1}}}]}